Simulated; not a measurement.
{"property": "the binding of an adsorbed atom to a step, and its effect on the step's energy", "crystal": "bcc Mo", "terrace": "(110)", "step": "the step along [1-11]", "guest": "H", "series": ["Adsorbed atoms at the step along [1-11] on Mo(110), by the guest", "H adsorbed at steps, by the surface and its step"], "method": "Plane-wave PAW DFT in VASP 6.6.1, in r²SCAN+rVV10, PBEsol and RPBE, with the datasets H and Mo_pv (made for PBE), a cutoff of 400 eV and 0.3 eV of first-order Methfessel–Paxton smearing, from which the energies are extrapolated to none. In rVV10, b is 11.95. PBEsol relaxed the atoms, keeping their symmetry, until no force passed 0.017 eV/Å, with rough real-space projectors and 8 k-points in the whole zone. Each method's energy is a single point on that structure, stretched to the method's own bulk lattice, on 18 k-points in PBEsol and as dense a mesh in the others. The runs have no spin. There is no spin–orbit, zero-point or thermal term. No reconstruction was tried, though some real faces and edges have one. The slab is a (5 4 -1) vicinal face of 69 atoms, about 5 layers thick with its lowest 33 atoms held, whose terraces are 11.5 Å wide. It has one guest in each 8.1 Å along the steps. All sites share that cell and k-mesh, and the single points have a dipole correction.", "definitions": "The guest was relaxed from 4 hollow, bridge and top sites in the terrace's middle, and from 8 at the step: the hollows beside its edge or its foot, which is the lower terrace's first bare row, and the edge's bridges and tops. Of those starts, 2 were stopped after at most 15 steps, while still moving and over 0.5 eV above the lowest at the same place. Starts that ended alike are listed once, and one that slid to a repeat of a terrace's site nearer to a step is left out, though it can lie lower. Up to three sites at each place, within 0.15 eV of its lowest, then had each method's single point. No vibrations were calculated, so some sites may be saddles. Sites under the surface, at kinks or in place of a host's atom weren't tried, and may lie lower. The binding is the lowest energy in the terrace's middle less the lowest at the step, so a positive one means that the guest gathers at steps. The ratio of occupancies is the Boltzmann factor of that alone, for dilute guests in equilibrium. The change in the step's energy is for moving one guest from the terraces to each 8.1 Å of step. Distances are PBEsol's, with the edge and the terrace's plane taken at the unrelaxed sites, and neighbours' coordinates are along the step, across it towards the lower terrace, and up from the terrace. A change in the work function is from the clean slab's, is converged only to about 0.04 eV, and is left out where a run's density hadn't settled enough for that.", "known_errors": "This method missed our check against 30 observations of whether a guest gathers at steps, which asked it to beat always guessing steps. The sign of r²SCAN+rVV10's binding was right in 27 of the 29 that it was run on, and PBEsol's and RPBE's in 28 of 30, exactly as many as by that guess. Every wrong sign was that of a binding within about 0.06 eV of zero, and r²SCAN+rVV10's for Fe in Pt compared unlike magnetic states. The test is weak: only two of the observed guests stay on terraces, several were seen as rows and not as single atoms, and it doesn't test the binding's size. Those counts are for our usual k-mesh. On a denser one, r²SCAN+rVV10's binding of S on Cu(100) goes from just under zero to 0.02 eV, which makes that sign wrong too. The cell's size is the largest numerical error that we found. In PBEsol tests of guests on Cu, Mo and Ru, terraces about 1.5 times as wide moved the binding by 0.01 to 0.12 eV, which is 5 to 40% of those over 0.1 eV. From five to seven layers, that of Cu in Mo ranged from 0.30 to 0.35 eV. From five to eight, that of In in Cu fell from 0.13 to 0.09 eV, though on a denser k-mesh only from 0.11 to 0.10. Denser meshes moved four guests' bindings by at most 0.02 eV (17%), but that of S on a thinner slab of Cu(100) from 0.03 to 0.06 eV. For 40 guests on Cu and Ag that we chose for their sensitivity to the mesh, one 1.4 times as dense each way as our usual one moved the bindings by a median of 0.03 eV and by at most 0.05 eV, and those over 0.1 eV by 4 to 30%. On Al, a mesh 1.7 times as dense each way as our usual one moved them by up to 0.05 eV, which took that of Ag from 0.25 to 0.20 eV (20%). Relaxing in each method moved those of In and O on Cu, which have no spin, by under 0.01 eV (5%). In r²SCAN+rVV10 it lowered that of Mo in Cu, whose moment differs between methods, by 0.03 eV (19%). Randomly moved starts found no lower site in four cases.", "binding_to_the_step_eV": {"r²SCAN+rVV10": 0.09, "PBEsol": 0.03, "RPBE": 0.1}, "agreement": "Its sign is too close to tell in at least one method, which is within 0.05 eV of zero.", "lowest_at_the_step": {"r²SCAN+rVV10": "site 3", "PBEsol": "site 3", "RPBE": "site 3"}, "check_of_the_k_mesh": "On the relaxations' mesh, which is about 1.5 times as coarse each way, PBEsol's binding changes by +35 meV (136%), and its energies relative to the terrace by up to 35 meV. The values' own mesh usually errs by much less.", "log10_of_the_ratio_of_the_best_step_site's_occupancy_to_the_best_terrace_site's": {"25 °C": {"r²SCAN+rVV10": 1.6, "PBEsol": 0.4, "RPBE": 1.6}, "200 °C": {"r²SCAN+rVV10": 1.0, "PBEsol": 0.3, "RPBE": 1.0}, "400 °C": {"r²SCAN+rVV10": 0.7, "PBEsol": 0.2, "RPBE": 0.7}}, "change_in_the_step's_energy_at_this_coverage_meV_per_ang": {"r²SCAN+rVV10": -12, "PBEsol": -3, "RPBE": -12}, "clean_step_energy_from_thicker_slabs_meV_per_ang": {"r²SCAN+rVV10": 179, "PBEsol": 168, "RPBE": 142}, "sites": [{"site": 1, "place": "on the terrace", "nearest_atoms": "3 Mo of the terrace at 1.93 to 2.03 Å", "above_the_terrace's_plane_ang": 1.01, "energy_relative_to_the_lowest_on_the_terrace_eV": {"r²SCAN+rVV10": 0.0, "PBEsol": 0.0, "RPBE": 0.0}, "change_in_the_work_function_eV": {"PBEsol": 0.0}, "neighbours_from_the_guest_ang": ["Mo 1.30 0.91 -1.10", "Mo -1.44 0.88 -1.08", "Mo 0.39 -1.68 -1.07", "Mo -2.32 -1.68 -1.10", "Mo -0.53 -0.39 -3.22"]}, {"site": 2, "place": "on the terrace", "nearest_atoms": "2 Mo of the terrace at 1.92 to 1.93 Å", "above_the_terrace's_plane_ang": 0.99, "energy_above_this_place's_lowest_in_the_relaxations_eV": {"PBEsol": 0.16}}, {"site": 3, "place": "at the step", "nearest_atoms": "2 Mo of the edge at 1.88 Å", "beyond_the_edge_ang": 0.48, "above_the_edge_ang": 1.06, "energy_relative_to_the_lowest_on_the_terrace_eV": {"r²SCAN+rVV10": -0.09, "PBEsol": -0.03, "RPBE": -0.1}, "neighbours_from_the_guest_ang": ["Mo 1.36 -0.53 -1.19", "Mo -1.33 -0.58 -1.21"]}, {"site": 4, "place": "at the step", "nearest_atoms": "2 Mo of the edge at 1.92 to 2.00 Å and 1 Mo of the terrace at 2.10 Å", "beyond_the_edge_ang": -0.85, "above_the_edge_ang": 1.03, "energy_relative_to_the_lowest_on_the_terrace_eV": {"r²SCAN+rVV10": 0.03, "PBEsol": 0.05, "RPBE": 0.04}}, {"site": 5, "place": "at the step", "nearest_atoms": "2 Mo of the edge at 1.91 to 1.99 Å and 1 Mo of the foot at 2.06 Å", "beyond_the_edge_ang": 1.27, "above_the_edge_ang": -0.13, "energy_relative_to_the_lowest_on_the_terrace_eV": {"r²SCAN+rVV10": 0.06, "PBEsol": 0.06, "RPBE": 0.06}, "change_in_the_work_function_eV": {"PBEsol": 0.01}}, {"site": 6, "place": "at the step", "nearest_atoms": "2 Mo of the terrace at 1.93 to 2.00 Å and 1 Mo of the foot at 1.98 Å", "beyond_the_edge_ang": 2.99, "above_the_edge_ang": -1.16, "energy_above_this_place's_lowest_in_the_relaxations_eV": {"PBEsol": 0.12}}, {"site": 7, "place": "at the step", "nearest_atoms": "2 Mo of the terrace at 1.92 to 2.00 Å and 1 Mo of the edge at 2.07 Å", "beyond_the_edge_ang": -1.75, "above_the_edge_ang": 1.05, "energy_above_this_place's_lowest_in_the_relaxations_eV": {"PBEsol": 0.16}}, {"site": 8, "place": "at the step", "nearest_atoms": "2 Mo of the foot at 1.93 to 2.05 Å and 1 Mo of the terrace at 2.02 Å", "beyond_the_edge_ang": 2.26, "above_the_edge_ang": -1.07, "energy_above_this_place's_lowest_in_the_relaxations_eV": {"PBEsol": 0.22}}], "clean_slab_in_PBEsol": {"work_function_eV": 4.45, "atom_of_the_terrace": {"neighbours_within_3.3_ang": 10, "filled_d_states'_centre_relative_to_the_Fermi_level_eV": -2.32}, "atom_of_the_foot": {"neighbours_within_3.3_ang": 12, "filled_d_states'_centre_relative_to_the_Fermi_level_eV": -2.53}, "atom_of_the_edge": {"neighbours_within_3.3_ang": 8, "filled_d_states'_centre_relative_to_the_Fermi_level_eV": -2.2}}, "bulk_lattices_ang": {"r²SCAN+rVV10": {"a": 3.149}, "PBEsol": {"a": 3.128}, "RPBE": {"a": 3.174}}, "run_times": ["r²SCAN+rVV10 fit of a bulk lattice, in VASP (1 atoms): 108 s on 16 vCPUs (AMD EPYC).", "PBEsol fit of a bulk lattice, in VASP (1 atoms): 34 s on 16 vCPUs (AMD EPYC).", "RPBE fit of a bulk lattice, in VASP (1 atoms): 27 s on 16 vCPUs (Intel Xeon).", "PBEsol relaxation of a slab, in VASP (23 atoms): 602 s on 16 vCPUs (AMD EPYC).", "PBEsol relaxation of a slab, in VASP, 10 runs (70 atoms): 1,028 to 2,297 s each on 32 vCPUs (AMD EPYC, Intel Xeon).", "PBEsol relaxation of a slab, in VASP, which ended unfinished, 4 runs (70 atoms): 1,272 to 1,521 s each on 32 vCPUs (AMD EPYC, Intel Xeon).", "PBEsol single point of a slab, in VASP, 6 runs (69 to 70 atoms): 595 to 1,593 s each on 32 vCPUs (AMD EPYC, Intel Xeon).", "r²SCAN+rVV10 single point of a slab, in VASP, 4 runs (70 atoms): 1,238 to 2,175 s each on 32 vCPUs (AMD EPYC).", "RPBE single point of a slab, in VASP, 4 runs (70 atoms): 963 to 2,005 s each on 32 vCPUs (AMD EPYC, Intel Xeon)."]}